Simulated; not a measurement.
{"reaction": "Ru(EtCp)2 + CH3 → Ru(cyclo[C(CHCH3)CHCHCHCH])(EtCp) + CH4", "what": "Abstraction in the gas: CH3 takes H from C.", "abbreviations": {"EtCp": "ethylcyclopentadienyl, C7H9"}, "about": "One reaction of two uncharged molecules in the gas. The first is a precursor for atomic layer or chemical vapour deposition, a fragment of one or the product of its earlier exchanges, and the other a co-reactant, etchant, by-product or radical that it may meet. Such reactions run where doses overlap, and are only analogues of those on a surface. The reaction was listed by rule, so the same pair may react faster in another way, and its molecules may never have been made. Each is taken as a monomer, though some, such as BH3 and many of Al's, dimerise. Formulas show which atoms are joined, and no multiple bonds.", "method": {"program": "PySCF 2.15.1, in Gaussian basis sets with density fitting. Elements beyond Kr have scalar-relativistic core potentials, and lighter ones no relativity.", "search": "The learned potential OrbMol-v2 searched each molecule's shapes, conformers and spins. It sought the path from random guesses with the bonds half made, and by drawing the free molecules together, and followed each saddle down on both sides. Isomers of one complex are taken to interconvert freely.", "structures": "The lowest few forms of each molecule and the lowest path's saddles were relaxed in ωB97X-D3(BJ), in def2-TZVP with def2-SVP on C and H. So were that path's intermediates, and the reactants' complex and the deepest one where the potential binds them by over 34 kJ/mol, in one whole spin. That functional also gave the harmonic vibrations (by finite differences), the dipoles, the Mayer bond orders and the Hirshfeld charges, whose free atoms are spherical, spin-restricted Hartree–Fock ones.", "energies": "Single points on those structures in def2-TZVPD, with no counterpoise correction. ωB97M-V is the main method, and each molecule has the spin that is lowest in it. Open shells are unrestricted, and so is a singlet saddle, pair's complex or molecule with a partly filled d shell, where ωB97X-D3(BJ) finds that lower. Those states were tested for stability only in that functional, from which the others start. The d⁰ molecules of Cr, Ru and Os were tested too, unless a doubt says otherwise, but are taken as open shells only where all four functionals prefer that by 8 kJ/mol or more, since exact exchange favours it. Other singlet molecules are restricted and untested. r²SCAN has no exact exchange, and usually puts barriers too low. Spin–orbit coupling is left out, but for the levels of free O, OH and halogen atoms, which are from separate first-order PBE0 runs in our DFT code.", "thermal_terms": "Ideal gases at 1 bar, of rigid rotors with unscaled harmonic vibrations, each in one conformer. The entropy of modes under about 100 cm⁻¹ is damped by Grimme's formula. All the methods share these terms.", "rates": "Transition-state theory from the free reactants over each saddle, with Eckart's tunnelling. That is in series with their meeting, as hard spheres 5 Å across, and with the products' parting, by detailed balance with such a meeting (or for a single product, with its falling apart at kT/h). They're forward rates, in the limit of high pressure, with any complex in a steady state. An error of 10 kJ/mol changes one eightfold at 300 °C. The shared entropies' error can be tenfold too, and isn't in the spread."}, "known_errors": ["Against measurements on small molecules, ωB97M-V missed three of our five marks. Its reaction enthalpies are off by 7 kJ/mol on average (8%) in 27 cases with no transition metal, which passed, and by 20 (24%) in 14 with one, which missed. Its 16 rates of abstraction are off threefold on average, which passed. Its 12 other rates are off twentyfold, and their changes between like cases by 106%, which missed. The worst are its only two of transition metals: Ti(NMe2)4 with NH3 is ten million times too slow, for no known reason, and Fe(CO)4 with H2, which changes spin, 20,000 times too fast. Its 20 activation energies are off by 7 kJ/mol (42%), which missed. In that order CCSD(T), which lacks that Ti case, is off by 6%, 16%, elevenfold, eightfold and 21%. Four more cases have no calculated rate. Nearly all the rates are of silanes and germanes, and none is of Mo, W, Ru, Rh or Ir, nor of an exchange between centres, a silylation, an addition to an oxo or a transfer of O.", "In 47 random cases with a rate, most of them small, a separate search from other random starts gave one over ten times higher in 1 (2%), by 300,000 times, and over ten times lower in 2.", "DFT refines only the potential's lowest saddle for a stage, unless that fails. "], "molecules": {"Ru(EtCp)2": {"spin": "singlet", "reacting_bonds": ["C–H 1.10 Å, order 0.94"], "charges_e": ["Ru +0.30", "C -0.07"], "dipole_D": 0.2, "symmetry_number": 2}, "CH3": {"spin": "doublet", "dipole_D": 0.0, "symmetry_number": 6}, "Ru(cyclo[C(CHCH3)CHCHCHCH])(EtCp)": {"spin": "doublet", "charges_e": ["Ru +0.30"], "dipole_D": 0.5, "symmetry_number": 1}, "CH4": {"spin": "singlet", "reacting_bonds": ["C–H 1.10 Å, order 1.00"], "dipole_D": 0.0, "symmetry_number": 12}}, "reaction_enthalpy_at_298_K_kJ_mol": {"ωB97M-V": -59.9, "PW6B95-D3(BJ)": -70.5, "PBE0-D3(BJ)": -65.8, "r²SCAN-D4": -68.4, "range": "10.6 kJ/mol, 16% of their mean size", "signs": "agree"}, "of_which_zero_point_kJ_mol": 1.5, "reaction_entropy_at_298_K_J_mol_K": 9.4, "ωB97M-V_reaction_free_energy_at_1_bar_kJ_mol": {"100 °C": -63.3, "200 °C": -63.9, "300 °C": -64.5, "400 °C": -65.0}, "paths": [{"whole_spin": "doublet", "tries": 224, "path": "The lowest found. A lower one may exist.", "stages": [{"saddle_between": "the reactants' complex and the products' complex, by descents on the potential, whose saddle is like this one", "imaginary_mode_cm-1": "1695i", "enthalpy_over_the_free_reactants_at_298_K_kJ_mol": {"ωB97M-V": 40.7, "PW6B95-D3(BJ)": 29.0, "PBE0-D3(BJ)": 25.3, "r²SCAN-D4": 24.4, "range": "16.3 kJ/mol, 55% of their mean size", "signs": "agree"}, "of_which_zero_point_kJ_mol": -2.7, "entropy_at_298_K_J_mol_K": -138.3, "parting": ["C–H 1.29 Å, order 0.54"], "forming": ["C–H 1.41 Å, order 0.50"], "charge_on_the_first_reactants_atoms_e": 0.02, "spin_on_them": 0.47, "structure_Å": "Ru 0.00 0.00 0.00; C 1.65 -0.27 3.50; H 2.68 -0.59 3.28; H 1.50 0.70 3.01; H 1.57 -0.13 4.59; C 0.63 -1.29 3.00; H -0.38 -1.01 3.33; H 0.84 -2.27 3.46; C 0.61 -1.46 1.50; C -0.48 -1.99 0.74; H -1.44 -2.29 1.14; C -0.07 -2.07 -0.63; H -0.68 -2.44 -1.46; C 1.27 -1.59 -0.72; H 1.87 -1.52 -1.63; C 1.69 -1.22 0.59; H 2.67 -0.82 0.85; C -1.57 1.99 3.18; H -1.13 3.00 3.21; H -0.76 1.27 3.38; H -2.31 1.92 3.99; C -2.22 1.71 1.83; H -3.07 2.37 1.64; H -2.81 0.57 1.94; C -1.31 1.64 0.66; C 0.06 2.09 0.60; H 0.63 2.49 1.43; C 0.52 1.96 -0.75; H 1.51 2.23 -1.12; C -0.55 1.43 -1.53; H -0.52 1.21 -2.60; C -1.67 1.22 -0.67; H -2.64 0.83 -0.96; C -3.51 -0.64 2.14; H -3.57 -1.07 1.13; H -2.89 -1.21 2.83; H -4.48 -0.34 2.56"}], "lowest_complexes_found": [{"what": "the reactants' complex", "enthalpy_over_the_free_reactants_at_298_K_kJ_mol": {"ωB97M-V": -5.4, "PW6B95-D3(BJ)": -5.9, "PBE0-D3(BJ)": -5.7, "r²SCAN-D4": -4.1, "range": "1.8 kJ/mol, of values near zero", "signs": "agree"}, "entropy_at_298_K_J_mol_K": -99.0, "parting": ["C–H 1.10 Å, order 0.93"], "forming": ["C–H 2.85 Å, order 0.02"], "charge_on_the_first_reactants_atoms_e": -0.01, "spin_on_them": 0.03}]}], "rates": {"°C": [100, 200, 300, 400], "log10_rate_constant_cm3_per_molecule_and_s": {"ωB97M-V": [-18.4, -17.4, -16.6, -16.0], "PW6B95-D3(BJ)": [-16.9, -16.1, -15.6, -15.1], "PBE0-D3(BJ)": [-16.4, -15.7, -15.3, -14.9], "r²SCAN-D4": [-16.3, -15.7, -15.2, -14.8], "range": [2.1, 1.7, 1.4, 1.2]}, "ωB97M-V_log10_chance_per_collision": [-9.2, -8.2, -7.5, -6.9], "ωB97M-V_limited_at_300_°C_by": "a saddle", "ωB97M-V_tunnelling_factor_at_the_highest_saddle": [8.5, 3.5, 2.3, 1.8]}, "run_times": ["search over shapes, conformers and spins, with the learned potential OrbMol-v2, 2 runs (32 to 33 atoms): 258 to 310 s each on 16 vCPUs (AMD EPYC).", "ωB97X-D3(BJ) relaxations and vibrations, and single points in four functionals, in PySCF, 2 runs (32 to 33 atoms): 4,807 to 10,346 s each on 16 vCPUs (AMD EPYC).", "search over shapes, conformers and spins, with the learned potential OrbMol-v2, 2 runs (4 to 5 atoms): 9 to 13 s each on 4 vCPUs (AMD EPYC, Intel Xeon).", "ωB97X-D3(BJ) relaxations and vibrations, and single points in four functionals, in PySCF, 2 runs (4 to 5 atoms): 15 to 17 s each on 4 vCPUs (AMD EPYC).", "search for a reaction's path, with the learned potential OrbMol-v2, 2 runs (37 atoms): 784 to 2,125 s each on 16 vCPUs (AMD EPYC, Intel Xeon).", "ωB97X-D3(BJ) saddle search and vibrations, and single points in four functionals, in PySCF (37 atoms): 10,363 s on 16 vCPUs (AMD EPYC).", "ωB97X-D3(BJ) relaxation of a complex, its vibrations, and single points in four functionals, in PySCF (37 atoms): 10,000 s on 16 vCPUs (Intel Xeon)."]}